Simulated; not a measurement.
{"series": "Clusters of 5 atoms on α-cristobalite SiO₂(101) with 4.9 Cl per nm²", "what_changes": "the metal", "about": "These values are gathered from the members' own records, and the series may have further members that aren't given here. A pair of members is compared in the methods that have both. The methods disagree on it if two put it in opposite orders, each by more than any stated margin, and it's otherwise too close to tell if one is within that margin. Signs are counted likewise. A percentage is null where the mean size is within the margin. Agreement between methods doesn't show that they're right.", "quantities": [{"quantity": "heaped less flat, for the whole cluster (positive if flat is lower), in eV", "methods_and_checks": ["Slab DFT in our DFT code, on the lowest flat and heaped clusters that a search with learned potentials and DFT found. Each semilocal method relaxed those, and any hybrid's or VASP's values are single points. A positive binding is a gain. One that breaks or much stretches a bond of the slab counts as reacted, and is used only where no other was found, or where most clusters react. A cluster is heaped if an atom sits on top of others, or stands over 1.2 Å above one and clearly further from the slab, so an upright one counts. Any other is called flat, and can be tilted, puckered or even three-dimensional. Either may be a saddle. This method missed our own marks against measurements. In r²SCAN+rVV10, dimers' binding on metals had a median error of 47% (0.09 eV; always guessing the measured median gives 34%), too strong in 6 of 14, with the right sign in 10 of 11 changes over 0.1 eV. Lone atoms' binding, nearly all on metals, had a median error of 26% (0.53 eV; always guessing the measured median gives 15%), too strong in 21 of 26, with the right sign in 48 of 62 changes over 0.1 eV. Whether the flat cluster of six is the lower gave the observed wetting in 50 of 59 pairs, and wrongly said 'wets' in 9 and 'does not wet' in 0, while guessing that metals alone are wetted gets 50. No nitride, silica or passivated face was among these. The search can miss a form's lowest cluster, and the slab, its mesh or a sheet's cell can be too small. A search of twice the effort from another seed, on 25 random pairs whose surface mostly stays intact, ended over 0.1 eV lower for 8 of 129 structures and as much higher for 1 (by at most 1.2 eV, or 11% of that one's binding against free atoms). It found 6 forms that the first hadn't, and missed 3. With a denser mesh (and a metal one layer thicker) or a wider sheet, the binding per atom of 12 clusters of four against free atoms moved by at most 0.09 eV (2%). Heaped less flat moved by at most 0.11 eV (10% of its mean size), but for one case whose new search missed the lowest heap, by 2.0 eV."], "members": [{"member": "Co", "note": "A reacted structure lies 4.5 eV lower in r²SCAN+rVV10. Its own record lists doubts.", "r²SCAN+rVV10": -0.85}, {"member": "Cu", "note": "Its flat form's atoms differ in height by 0.8 Å, so that form isn't a level layer. Its own record lists doubts.", "r²SCAN+rVV10": -0.41, "PBEsol": -0.48, "rev-vdW-DF2": -0.13}, {"member": "Rh", "note": "Its flat form's atoms differ in height by 1.1 Å, so that form isn't a level layer. A reacted structure lies 1.1 eV lower in r²SCAN+rVV10. Its own record lists doubts.", "r²SCAN+rVV10": -1.86}]}, {"quantity": "binding per atom, against lone adatoms, in eV", "methods_and_checks": ["Slab DFT in our DFT code, on the lowest flat and heaped clusters that a search with learned potentials and DFT found. Each semilocal method relaxed those, and any hybrid's or VASP's values are single points. A positive binding is a gain. One that breaks or much stretches a bond of the slab counts as reacted, and is used only where no other was found, or where most clusters react. A cluster is heaped if an atom sits on top of others, or stands over 1.2 Å above one and clearly further from the slab, so an upright one counts. Any other is called flat, and can be tilted, puckered or even three-dimensional. Either may be a saddle. This method missed our own marks against measurements. In r²SCAN+rVV10, dimers' binding on metals had a median error of 47% (0.09 eV; always guessing the measured median gives 34%), too strong in 6 of 14, with the right sign in 10 of 11 changes over 0.1 eV. Lone atoms' binding, nearly all on metals, had a median error of 26% (0.53 eV; always guessing the measured median gives 15%), too strong in 21 of 26, with the right sign in 48 of 62 changes over 0.1 eV. Whether the flat cluster of six is the lower gave the observed wetting in 50 of 59 pairs, and wrongly said 'wets' in 9 and 'does not wet' in 0, while guessing that metals alone are wetted gets 50. No nitride, silica or passivated face was among these. The search can miss a form's lowest cluster, and the slab, its mesh or a sheet's cell can be too small. A search of twice the effort from another seed, on 25 random pairs whose surface mostly stays intact, ended over 0.1 eV lower for 8 of 129 structures and as much higher for 1 (by at most 1.2 eV, or 11% of that one's binding against free atoms). It found 6 forms that the first hadn't, and missed 3. With a denser mesh (and a metal one layer thicker) or a wider sheet, the binding per atom of 12 clusters of four against free atoms moved by at most 0.09 eV (2%). Heaped less flat moved by at most 0.11 eV (10% of its mean size), but for one case whose new search missed the lowest heap, by 2.0 eV."], "members": [{"member": "Co", "note": "In r²SCAN+rVV10 the lone adatom has sunk into the surface, while 5 of the 5 atoms of the cluster that the energies use lie over 1.5 Å higher. So its bindings against lone adatoms include the cost of bringing those up, and don't say how atoms bind when they meet on top of the surface. A reacted structure lies 4.5 eV lower in r²SCAN+rVV10. Its own record lists doubts.", "r²SCAN+rVV10": 1.54, "rev-vdW-DF2": 1.56}, {"member": "Cu", "note": "Its flat form's atoms differ in height by 0.8 Å, so that form isn't a level layer. Its own record lists doubts.", "r²SCAN+rVV10": 1.85, "PBEsol": 1.99, "rev-vdW-DF2": 1.65}, {"member": "Ir", "note": "A reacted structure lies 3.3 eV lower in r²SCAN+rVV10. Its own record lists doubts.", "r²SCAN+rVV10": 2.53, "PBEsol": 2.62}, {"member": "Mo", "note": "A reacted structure lies 3.3 eV lower in r²SCAN+rVV10. Its own record lists doubts.", "r²SCAN+rVV10": 2.26, "PBEsol": 3.58, "rev-vdW-DF2": 3.22}, {"member": "Rh", "note": "Its flat form's atoms differ in height by 1.1 Å, so that form isn't a level layer. A reacted structure lies 1.1 eV lower in r²SCAN+rVV10. Its own record lists doubts.", "r²SCAN+rVV10": 1.59, "PBEsol": 1.6, "rev-vdW-DF2": 1.77}, {"member": "Ru", "note": "A reacted structure lies 2.1 eV lower in r²SCAN+rVV10. Its own record lists doubts.", "r²SCAN+rVV10": 2.33, "PBEsol": 2.79, "rev-vdW-DF2": 2.76}, {"member": "W", "note": "A reacted structure lies 3.3 eV lower in r²SCAN+rVV10. Its own record lists doubts.", "r²SCAN+rVV10": 3.82}], "agreement": {"margin": 0.04, "all methods": {"on_each_member's_sign": {"agree": 6, "disagree": 0}, "on_each_pair's_order": {"agree": 10, "disagree": 4}}, "rev-vdW-DF2 against r²SCAN+rVV10": {"on_each_member's_sign": {"agree": 5, "disagree": 0}, "on_each_pair's_order": {"agree": 8, "disagree": 2}, "mean_difference": 0.278, "mean_absolute_difference_as_percent_of_the_mean_size": 18.7, "mean_absolute_difference_in_changes_between_members_as_percent_of_their_mean_size": 121.3}, "PBEsol against r²SCAN+rVV10": {"on_each_member's_sign": {"agree": 5, "disagree": 0}, "on_each_pair's_order": {"agree": 7, "disagree": 3}, "mean_difference": 0.404, "mean_absolute_difference_as_percent_of_the_mean_size": 19.1, "mean_absolute_difference_in_changes_between_members_as_percent_of_their_mean_size": 126.7}}}, {"quantity": "energy per atom over the bulk metal, in eV", "methods_and_checks": ["Slab DFT in our DFT code, on the lowest flat and heaped clusters that a search with learned potentials and DFT found. Each semilocal method relaxed those, and any hybrid's or VASP's values are single points. A positive binding is a gain. One that breaks or much stretches a bond of the slab counts as reacted, and is used only where no other was found, or where most clusters react. A cluster is heaped if an atom sits on top of others, or stands over 1.2 Å above one and clearly further from the slab, so an upright one counts. Any other is called flat, and can be tilted, puckered or even three-dimensional. Either may be a saddle. This method missed our own marks against measurements. In r²SCAN+rVV10, dimers' binding on metals had a median error of 47% (0.09 eV; always guessing the measured median gives 34%), too strong in 6 of 14, with the right sign in 10 of 11 changes over 0.1 eV. Lone atoms' binding, nearly all on metals, had a median error of 26% (0.53 eV; always guessing the measured median gives 15%), too strong in 21 of 26, with the right sign in 48 of 62 changes over 0.1 eV. Whether the flat cluster of six is the lower gave the observed wetting in 50 of 59 pairs, and wrongly said 'wets' in 9 and 'does not wet' in 0, while guessing that metals alone are wetted gets 50. No nitride, silica or passivated face was among these. The search can miss a form's lowest cluster, and the slab, its mesh or a sheet's cell can be too small. A search of twice the effort from another seed, on 25 random pairs whose surface mostly stays intact, ended over 0.1 eV lower for 8 of 129 structures and as much higher for 1 (by at most 1.2 eV, or 11% of that one's binding against free atoms). It found 6 forms that the first hadn't, and missed 3. With a denser mesh (and a metal one layer thicker) or a wider sheet, the binding per atom of 12 clusters of four against free atoms moved by at most 0.09 eV (2%). Heaped less flat moved by at most 0.11 eV (10% of its mean size), but for one case whose new search missed the lowest heap, by 2.0 eV."], "members": [{"member": "Co", "note": "A reacted structure lies 4.5 eV lower in r²SCAN+rVV10. Its own record lists doubts.", "r²SCAN+rVV10": 2.59, "rev-vdW-DF2": 2.58}, {"member": "Cu", "note": "Its flat form's atoms differ in height by 0.8 Å, so that form isn't a level layer. Its own record lists doubts.", "r²SCAN+rVV10": 1.99, "PBEsol": 1.92, "rev-vdW-DF2": 1.76}, {"member": "Ir", "note": "A reacted structure lies 3.3 eV lower in r²SCAN+rVV10. Its own record lists doubts.", "r²SCAN+rVV10": 3.45, "PBEsol": 3.45}, {"member": "Mo", "note": "A reacted structure lies 3.3 eV lower in r²SCAN+rVV10. Its own record lists doubts.", "r²SCAN+rVV10": 3.49, "PBEsol": 3.43, "rev-vdW-DF2": 3.3}, {"member": "Rh", "note": "Its flat form's atoms differ in height by 1.1 Å, so that form isn't a level layer. A reacted structure lies 1.1 eV lower in r²SCAN+rVV10. Its own record lists doubts.", "r²SCAN+rVV10": 2.75, "PBEsol": 2.81, "rev-vdW-DF2": 2.69}, {"member": "Ru", "note": "A reacted structure lies 2.1 eV lower in r²SCAN+rVV10. Its own record lists doubts.", "r²SCAN+rVV10": 3.43, "PBEsol": 3.44, "rev-vdW-DF2": 3.3}, {"member": "W", "note": "A reacted structure lies 3.3 eV lower in r²SCAN+rVV10. Its own record lists doubts.", "r²SCAN+rVV10": 4.2}], "agreement": {"margin": 0.04, "all methods": {"on_each_member's_sign": {"agree": 6, "disagree": 0}, "on_each_pair's_order": {"agree": 11, "disagree": 0, "too_close_to_tell": 3}}, "rev-vdW-DF2 against r²SCAN+rVV10": {"on_each_member's_sign": {"agree": 5, "disagree": 0}, "on_each_pair's_order": {"agree": 9, "disagree": 0, "too_close_to_tell": 1}, "mean_difference": -0.124, "mean_absolute_difference_as_percent_of_the_mean_size": 4.4, "mean_absolute_difference_in_changes_between_members_as_percent_of_their_mean_size": 14.8}, "PBEsol against r²SCAN+rVV10": {"on_each_member's_sign": {"agree": 5, "disagree": 0}, "on_each_pair's_order": {"agree": 7, "disagree": 0, "too_close_to_tell": 3}, "mean_difference": -0.012, "mean_absolute_difference_as_percent_of_the_mean_size": 1.3, "mean_absolute_difference_in_changes_between_members_as_percent_of_their_mean_size": 8.9}}}]}